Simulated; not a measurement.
{"material": "amorphous Si₄₇Sr₄₁Ta₁₂ oxynitride with 18% N", "family": "silicate, aluminate and oxynitride glasses", "design": {"Al": 0, "Mg": 0, "Sr": 41, "La": 0, "Y": 0, "Sc": 0, "Ta": 12, "Ti": 0, "nitrogen": 18}, "nominal_atomic_percent": {"Si": 18.7, "Sr": 16.31, "Ta": 4.77, "O": 49.38, "N": 10.84}, "method": "One small cell of this glass, which a learned potential quenched from the melt. r²SCAN in the DFT code relaxed the atoms without spin, in a cell whose volume the potential had set, and HSE06 was run on the result. A gap lies between a cell's highest filled and lowest empty levels at Γ, so tail and defect states count. The formation energy is from the elements' crystals and O₂ and N₂ molecules, with no correction. The quench is many orders of magnitude faster than any real melt's, and the glass has no hydrogen or pores, so a deposited film may be denser or lighter. This composition may crystallise, unmix or lose nitrogen when it is really melted.", "check_against_measurements": "None of these values has been checked against measurements.", "atoms_in_the_cell": {"N": 9, "O": 39, "Si": 16, "Sr": 13, "Ta": 3}, "shows_crystalline_order": false, "formation_energy_ev_per_atom": -2.741, "r2scan_gap_ev": 3.624, "hse06_gap_ev": 4.495, "relaxation": {"converged": true, "steps": 13, "energy_change_ev": -0.245, "largest_force_left_ev_per_angstrom": 0.04}, "structure_from_the_learned_potential": {"cubic_cell_side_angstrom": 10.64, "positions_angstrom": {"N": [[0.34, 9.546, 10.512], [2.895, 9.518, 3.439], [0.882, 1.411, 1.354], [6.187, 2.784, 3.012], [8.083, 3.78, 1.091], [9.911, 8.93, 7.925], [10.236, 7.007, 0.897], [2.336, 7.967, 0.991], [1.951, 5.488, 10.328]], "O": [[7.455, 3.448, 6.907], [6.479, 1.594, 0.401], [3.65, 5.419, 5.553], [9.098, 0.323, 2.162], [0.338, 6.284, 6.393], [8.259, 8.89, 3.837], [0.425, 8.912, 2.579], [10.326, 1.198, 9.108], [6.854, 1.37, 5.311], [6.513, 6.543, 9.749], [4.56, 9.48, 5.736], [3.956, 7.19, 9.388], [8.257, 6.945, 6.231], [9.401, 6.141, 9.015], [5.012, 2.35, 7.036], [3.715, 4.27, 3.144], [6.613, 0.112, 3.06], [2.623, 6.77, 3.474], [5.523, 7.37, 7.347], [0.538, 2.696, 7.049], [4.778, 7.938, 2.148], [5.384, 4.09, 1.14], [2.571, 0.527, 5.704], [10.138, 3.852, 9.297], [9.747, 2.62, 3.158], [9.035, 5.077, 3.386], [1.743, 10.145, 8.358], [0.864, 8.872, 5.164], [0.035, 4.271, 1.372], [1.49, 4.425, 4.398], [3.248, 0.519, 10.521], [1.805, 2.464, 9.377], [6.003, 5.537, 3.489], [4.471, 1.051, 4.085], [5.736, 9.152, 9.342], [0.484, 0.512, 3.88], [1.514, 7.635, 8.949], [7.489, 9.17, 1.232], [7.042, 0.787, 7.781]], "Si": [[5.336, 4.271, 2.819], [0.335, 2.638, 8.658], [9.295, 3.964, 2.245], [2.819, 5.274, 4.161], [0.651, 9.05, 8.915], [6.674, 2.895, 1.306], [7.956, 9.866, 2.603], [1.216, 9.657, 3.805], [3.236, 8.008, 2.509], [6.603, 2.042, 6.845], [2.557, 7.042, 10.168], [3.66, 10.411, 4.773], [6.055, 1.378, 3.902], [5.529, 7.564, 8.97], [10.397, 1.228, 2.57], [0.61, 8.335, 1.054]], "Sr": [[8.176, 10.566, 9.87], [6.96, 6.793, 1.553], [9.935, 4.01, 5.411], [6.958, 9.221, 6.1], [2.872, 7.573, 6.544], [2.861, 2.929, 6.066], [4.269, 0.206, 8.181], [6.152, 5.498, 5.909], [5.124, 10.096, 1.01], [9.984, 7.164, 4.014], [0.267, 0.247, 6.489], [7.631, 4.399, 9.275], [2.586, 3.443, 0.998]], "Ta": [[0.072, 5.467, 10.509], [1.391, 0.677, 10.356], [9.674, 7.086, 7.425]]}}, "structure_relaxed_by_dft": {"cubic_cell_side_angstrom": 10.64, "positions_angstrom": {"N": [[0.466, 9.494, 10.509], [2.832, 9.53, 3.504], [0.888, 1.382, 1.368], [6.138, 2.796, 2.921], [8.107, 3.868, 1.089], [10.109, 8.83, 7.94], [10.256, 6.984, 0.942], [2.349, 7.925, 1.11], [1.901, 5.511, 10.335]], "O": [[7.482, 3.441, 6.841], [6.52, 1.713, 0.269], [3.674, 5.315, 5.558], [9.083, 0.31, 2.079], [0.133, 6.255, 6.33], [8.247, 8.993, 3.862], [0.371, 8.929, 2.589], [10.315, 1.16, 9.119], [6.836, 1.383, 5.226], [6.693, 6.524, 9.472], [4.511, 9.574, 5.75], [4.237, 7.044, 9.962], [8.04, 7.119, 6.369], [9.469, 6.099, 9.031], [5.064, 2.312, 7.037], [3.699, 4.316, 3.056], [6.593, 0.144, 2.961], [2.683, 6.784, 3.616], [5.093, 7.275, 7.41], [0.466, 2.674, 7.069], [4.804, 8.013, 2.281], [5.449, 4.205, 1.095], [2.526, 0.628, 5.689], [10.105, 3.789, 9.352], [9.692, 2.595, 3.139], [9.074, 5.066, 3.411], [1.793, 10.218, 8.354], [0.791, 8.877, 5.167], [0.101, 4.227, 1.436], [1.512, 4.388, 4.433], [3.262, 0.552, 10.537], [1.805, 2.45, 9.345], [6.01, 5.532, 3.489], [4.456, 1.062, 4.039], [5.748, 9.108, 9.255], [0.393, 0.501, 3.894], [1.898, 7.725, 8.952], [7.481, 9.136, 1.213], [7.17, 0.765, 7.661]], "Si": [[5.323, 4.309, 2.772], [0.301, 2.611, 8.681], [9.314, 3.977, 2.252], [2.836, 5.227, 4.17], [0.844, 9.008, 8.915], [6.697, 2.964, 1.251], [7.933, 9.879, 2.565], [1.15, 9.666, 3.822], [3.254, 8.024, 2.607], [6.646, 2.029, 6.776], [2.669, 7.019, 10.294], [3.606, 10.492, 4.775], [6.029, 1.396, 3.818], [5.509, 7.501, 8.967], [10.36, 1.214, 2.554], [0.633, 8.307, 1.093]], "Sr": [[8.24, 10.545, 9.834], [6.851, 6.743, 1.386], [9.93, 3.961, 5.396], [6.89, 9.321, 6.012], [2.798, 7.571, 6.376], [2.824, 2.992, 6.271], [4.261, 0.187, 8.153], [6.103, 5.53, 5.945], [5.12, 10.078, 0.962], [9.908, 7.194, 3.983], [0.227, 0.227, 6.536], [7.678, 4.292, 9.217], [2.547, 3.421, 0.995]], "Ta": [[0.047, 5.437, 10.567], [1.412, 0.67, 10.359], [9.562, 7.073, 7.452]]}}, "run_times": ["a learned potential's quench at 7 K/ps in LAMMPS, 4 melts to a run, 4 runs (397 to 400 atoms): 3,220 to 4,303 s each on 4 vCPUs (AMD EPYC).", "a learned potential's quench of 6 small cells in LAMMPS (78 atoms): 233 s on 4 vCPUs (AMD EPYC).", "r²SCAN relaxation, 6 runs (76 to 80 atoms): 28 to 88 s each on 16 vCPUs (AMD EPYC).", "r²SCAN single point, 6 runs (76 to 80 atoms): 6 to 11 s each on 16 vCPUs (AMD EPYC).", "HSE06 single point, 6 runs (76 to 80 atoms): 14 to 69 s each on 16 vCPUs (AMD EPYC, Intel Xeon)."]}